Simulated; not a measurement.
{"material": "R-3m CaCN₂(11-20) on P4mm BaTiO₃(110)", "family": "junctions of semiconductors and insulators", "design": {"substrate": "BaTiO3", "film": "CaCN2", "fit": 1}, "method": "One abrupt interface between two stoichiometric slabs in vacuum, at 0 K, with the film strained to the substrate. Indices are on the axes of each space group's standard setting. Each crystal was relaxed beforehand in r²SCAN+rVV10 in VASP. The learned potential PET-MAD ranked its faces and endings, and with D3 chose the arrangement, and but for magnetic metals and some other magnets set the film's thinning and inner displacements and each slab's far face, which DFT holds as they are. r²SCAN+rVV10 in our DFT code (PAW, 480 eV, dipole correction) relaxed up to 6 Å on each side of the interface, and the same atoms of each slab alone, for up to three pairs of endings. The values are those of the pair with the highest work of separation less the cost of its two cuts, which is the potential's less what the bare slabs gain in DFT. Band edges are those of the unstrained bulk crystals in HSE06, plus any spin–orbit shift from r²SCAN in VASP, lined up by the atoms' potentials in each slab's middle, and followed to the interface along any field there.", "check_against_measurements": {"summary": "The valence offsets were compared with published measurements on 103 pairs, whatever face was measured, and the conduction offsets on 40, many of them derived from measured gaps. They were 0.91 and 0.93 eV off (root mean square). Half of the valence offsets were within 0.38 eV, but 19 missed by over 1 eV, and the worst by 3.9 eV. Sorted afterwards, those with a face that is said to be made neutral by a partly filled plane, or with a warning of a field, did no better than predicting no change, and those with a gap of over 6 eV were about 1.2 eV off. The work and the dipole are unchecked. About a fifth of the library was added after this comparison: most of its magnets, ordered alloys and semimetals, every crystal of over 24 atoms, and those with Pr, Nd or a noble gas.", "properties": {"valence offset": {"bar": "missed, with a mean error in a change of 0.92 eV, against a bar of 0.35 and 1.76 for predicting no change", "least_change_taken_as_resolved": "0.95 eV"}, "conduction offset": {"bar": "missed, with a mean error in a change of 0.70 eV, against a bar of 0.35 and 1.42 for predicting no change", "least_change_taken_as_resolved": "0.95 eV"}}}, "known_limit": "Our DFT code often warns that a k-mesh, which is shifted off Γ, lacks the crystal's symmetry. For 107 bulk crystals with that warning, the HSE06 gaps were within 0.1 eV of VASP's. Its effect on the slabs is untested.", "warnings": ["Nothing tests how far the two crystals would react in time, or whether this interface could be grown. Other faces, endings or oxygen contents can give very different values."], "caution": "Some of these results are doubtful; see the notes after them.", "substrate": {"formula": "BaTiO3", "space_group": "P4mm", "lattice_lengths_A": [3.976, 3.976, 4.038], "face": "(110)", "cells_in_the_ending": 1, "outer_planes_before_relaxing": "O, BaTiO at 1.4 Å, O₂ at 2.8 Å (the cut goes through a plane of O₂, and leaves it partly filled, with O)", "on_the_relaxed_bare_face": "each element's outermost atom lies at a depth of 0.0 Å for O, 1.0 Å for Ba and 1.2 Å for Ti", "hse06_gap_eV": 3.28, "r2scan_rvv10_gap_without_spin_orbit_coupling_eV": 2.21, "spin_orbit_coupling_included": true, "bare_ionisation_energy_eV": 6.91, "bare_electron_affinity_eV": 3.62}, "film": {"formula": "CaCN2", "space_group": "R-3m", "lattice_lengths_A": [3.667, 3.667, 14.834], "face": "(11-20)", "cells_in_the_ending": 1, "outer_planes_before_relaxing": "CaCN₂, CaCN₂ at 1.8 Å", "on_the_relaxed_bare_face": "each element's outermost atom lies at a depth of 0.0 Å for N, 0.0 Å for C and 0.1 Å for Ca", "note": "The lattice lengths are the unstrained crystal's, and the bare levels the strained film's.", "hse06_gap_eV": 4.85, "r2scan_rvv10_gap_without_spin_orbit_coupling_eV": 3.92, "spin_orbit_coupling_included": false, "bare_ionisation_energy_eV": 5.17, "bare_electron_affinity_eV": 0.31}, "fit": "3 cells of CaCN₂(11-20) on 4 of BaTiO₃(110), with [4-40-1] along [1-12], in 90.8 Å² and 260 atoms; the film is strained by +0.7% and −4.3% in the plane and +1.4% along its normal", "values": {"valence_offset_eV": 1.09, "conduction_offset_eV": 2.66, "work_of_separation_J_per_m2": 1.29, "shortest_distance_across_A": 2.14, "interface_dipole_eV": -0.65, "alignment": "staggered (type II), with the lower conduction edge in BaTiO₃ and the higher valence edge in CaCN₂"}, "standard_errors": {}, "definitions": {"valence_offset_eV": "The film's valence edge less the substrate's.", "conduction_offset_eV": "The film's conduction edge less the substrate's.", "work_of_separation_J_per_m2": "The energy to part the interface into two relaxed slabs, with the film still strained.", "shortest_distance_across_A": "The shortest distance between an atom of the substrate and one of the film.", "interface_dipole_eV": "How far joining raises the film's levels against the substrate's, from where a common vacuum level puts them."}, "search": ["the learned potential PET-MAD, with D3's dispersion, relaxed 32 placings, and has a work of separation of 1.35 J/m² for this one", "BaTiO₃ ends, before relaxing and in one cell of its face, in O, BaTiO at 1.4 Å, O₂ at 2.8 Å (the cut goes through a plane of O₂, and leaves it partly filled, with O)", "CaCN₂ ends, before relaxing and in one cell of its face, in CaCN₂, CaCN₂ at 1.8 Å"], "other_endings": [], "bonding": "shortest distance across 2.14 Å (Ca–O, the film's atom first); contacts within 1.17 times their covalent radii and 0.7 Å of both atoms' shortest: Ca–O 7.7 per nm² at 2.14–2.77 Å, N–Ti 2.2 per nm² at 2.20–2.31 Å, N–Ba 6.6 per nm² at 2.80–3.13 Å, C–Ba 3.3 per nm² at 2.84–3.23 Å", "structure": {"cell_A": [[8.076, 5.623, 0.0], [-8.076, 5.623, 0.0], [0.0, 0.0, 51.2]], "symbols": "O Ba Ti O O O Ba Ti O O O Ba Ti O O O Ba Ti O O O Ba Ti O O O Ba Ti O O O Ba Ti O O O Ba Ti O O O Ba Ti O O O Ba Ti O O O Ba Ti O O O Ba Ti O O O Ba Ti O O O Ba Ti O O O Ba Ti O O O Ba Ti O O O Ba Ti O O O Ba Ti O O O Ba Ti O O O Ba Ti O O O Ba Ti O O O Ba Ti O O O Ba Ti O O O Ba Ti O O O Ba Ti O O O Ba Ti O O O Ba Ti O O O Ba Ti O O Ca C N N Ca C N N Ca C N N Ca C N N Ca C N N Ca C N N Ca C N N Ca C N N Ca C N N Ca C N N Ca C N N Ca C N N Ca C N N Ca C N N Ca C N N Ca C N N Ca C N N Ca C N N Ca C N N Ca C N N Ca C N N Ca C N N Ca C N N Ca C N N Ca C N N Ca C N N Ca C N N Ca C N N Ca C N N Ca C N N", "substrate_atoms": 140, "positions_from_the_learned_potential_A": [[-2.06, 7.02, 6.79], [-4.04, 5.62, 7.81], [-1.98, 8.22, 8.06], [-0.07, 8.55, 7.97], [5.99, 4.35, 9.3], [-2.05, 7.08, 9.46], [-4.02, 8.41, 10.81], [-1.93, 5.54, 10.77], [-0.09, 5.61, 10.77], [-2.06, 7.03, 12.19], [6.01, 4.22, 12.19], [-4.03, 5.62, 13.6], [-1.95, 8.43, 13.6], [-0.08, 8.43, 13.6], [6.01, 4.22, 15.01], [-2.06, 7.03, 15.01], [-4.03, 8.43, 16.41], [-1.95, 5.62, 16.41], [-0.08, 5.62, 16.41], [-2.06, 7.03, 17.82], [6.01, 4.22, 17.82], [-4.03, 5.62, 19.22], [-1.95, 8.43, 19.22], [-0.08, 8.43, 19.22], [6.02, 4.23, 20.64], [-2.07, 7.05, 20.62], [-4.01, 8.43, 22.04], [-1.96, 5.62, 22.04], [-0.1, 5.65, 22.05], [-2.06, 7.1, 23.39], [6.0, 4.33, 23.45], [-4.0, 5.64, 25.01], [-2.0, 8.3, 24.91], [-0.07, 8.5, 24.87], [-1.95, 6.94, 26.06], [1.97, 1.4, 6.79], [-0.0, 11.24, 7.81], [2.06, 2.59, 8.06], [3.96, 2.93, 7.97], [1.96, 4.35, 9.3], [1.98, 1.46, 9.46], [0.02, 2.79, 10.81], [-5.97, 5.54, 10.77], [-4.13, 5.61, 10.77], [1.97, 1.41, 12.19], [1.97, 4.22, 12.19], [-8.06, 5.62, 13.6], [2.09, 2.81, 13.6], [3.95, 2.81, 13.6], [1.97, 4.22, 15.01], [1.97, 1.41, 15.01], [0.01, 2.81, 16.41], [-5.99, 5.62, 16.41], [-4.12, 5.62, 16.41], [1.97, 1.41, 17.82], [1.97, 4.22, 17.82], [-8.06, 5.62, 19.22], [2.09, 2.81, 19.22], [3.95, 2.81, 19.22], [1.98, 4.25, 20.64], [1.97, 1.44, 20.58], [0.02, 2.8, 21.99], [-5.99, 5.62, 22.11], [-4.14, 5.63, 22.06], [2.0, 1.53, 23.31], [2.0, 4.34, 23.45], [8.02, 5.61, 25.1], [2.07, 2.73, 24.81], [3.98, 2.9, 24.83], [-6.07, 6.95, 25.89], [1.97, 7.02, 6.79], [-0.0, 5.62, 7.81], [2.06, 8.22, 8.06], [-4.11, 2.93, 7.97], [-6.12, 4.35, 9.3], [1.98, 7.08, 9.46], [0.02, 8.41, 10.81], [2.1, 5.54, 10.77], [3.95, 5.61, 10.77], [1.97, 7.03, 12.19], [1.97, 9.84, 12.19], [0.01, 5.62, 13.6], [2.09, 8.43, 13.6], [3.95, 8.43, 13.6], [1.97, 9.84, 15.01], [1.97, 7.03, 15.01], [0.01, 8.43, 16.41], [2.09, 5.62, 16.41], [3.95, 5.62, 16.41], [1.97, 7.03, 17.82], [1.97, 9.84, 17.82], [0.01, 5.62, 19.22], [2.09, 8.43, 19.22], [3.95, 8.43, 19.22], [1.97, 9.85, 20.67], [1.97, 7.06, 20.63], [0.01, 8.45, 22.05], [2.12, 5.57, 22.0], [3.95, 5.65, 22.03], [2.0, 7.05, 23.49], [-6.15, 4.37, 23.57], [0.02, 5.6, 24.78], [2.07, 8.33, 24.78], [-4.15, 2.95, 24.85], [1.95, 7.47, 26.35], [6.01, 7.02, 6.79], [4.04, 5.62, 7.81], [-1.98, 2.59, 8.06], [-0.07, 2.93, 7.97], [-2.08, 4.35, 9.3], [-2.05, 1.46, 9.46], [4.05, 8.41, 10.81], [6.14, 5.54, 10.77], [7.98, 5.61, 10.77], [6.01, 7.03, 12.19], [-2.06, 4.22, 12.19], [4.05, 5.62, 13.6], [-1.95, 2.81, 13.6], [-0.08, 2.81, 13.6], [-2.06, 4.22, 15.01], [6.01, 7.03, 15.01], [-4.03, 2.81, 16.41], [6.13, 5.62, 16.41], [7.99, 5.62, 16.41], [6.01, 7.03, 17.82], [-2.06, 4.22, 17.82], [4.05, 5.62, 19.22], [-1.95, 2.81, 19.22], [-0.08, 2.81, 19.22], [-2.07, 4.25, 20.66], [-2.07, 1.46, 20.6], [-4.03, 2.83, 22.0], [6.15, 5.55, 22.05], [7.99, 5.65, 22.05], [5.97, 7.04, 23.4], [-2.08, 4.35, 23.53], [4.01, 5.57, 24.92], [-1.94, 2.68, 24.68], [-0.08, 2.88, 24.72], [-2.13, 1.77, 26.18], [0.25, 10.66, 44.24], [-1.09, 2.23, 44.41], [0.01, 1.69, 44.39], [3.19, 2.77, 44.4], [1.6, 2.23, 42.63], [5.64, 5.04, 42.5], [-1.28, 10.27, 42.51], [4.49, 5.43, 42.52], [0.26, 10.66, 40.65], [-1.08, 2.23, 40.71], [0.09, 1.85, 40.7], [3.14, 2.61, 40.71], [1.61, 2.22, 38.82], [5.65, 5.04, 38.82], [-1.27, 10.27, 38.82], [4.49, 5.42, 38.82], [0.27, 10.66, 36.96], [-1.08, 2.22, 36.96], [0.08, 1.84, 36.96], [3.15, 2.61, 36.96], [1.61, 2.22, 35.1], [5.65, 5.04, 35.1], [-1.27, 10.27, 35.1], [4.49, 5.42, 35.1], [0.27, 10.66, 33.24], [-1.08, 2.22, 33.24], [0.08, 1.84, 33.24], [3.15, 2.61, 33.24], [1.65, 2.21, 31.41], [5.59, 5.02, 31.43], [-1.34, 10.22, 31.47], [4.45, 5.45, 31.38], [0.18, 10.62, 29.7], [-1.1, 2.23, 29.47], [0.05, 1.78, 29.54], [3.31, 2.59, 29.57], [4.18, 7.84, 27.57], [5.43, 4.68, 27.3], [-1.85, 9.69, 26.58], [4.63, 5.35, 27.9], [-2.44, 5.04, 44.24], [-3.78, 7.85, 44.41], [-2.68, 7.32, 44.39], [0.5, 8.39, 44.4], [-1.09, 7.85, 42.63], [-5.13, 5.04, 42.5], [-3.97, 4.64, 42.51], [-6.28, 5.43, 42.52], [-2.43, 5.04, 40.65], [-3.77, 7.85, 40.71], [-2.61, 7.47, 40.7], [0.45, 8.23, 40.71], [-1.08, 7.85, 38.82], [-5.12, 5.04, 38.82], [-3.96, 4.65, 38.82], [-6.27, 5.42, 38.82], [-2.42, 5.04, 36.96], [-3.77, 7.85, 36.96], [-2.61, 7.46, 36.96], [0.46, 8.23, 36.96], [-1.08, 7.85, 35.1], [-5.12, 5.04, 35.1], [-3.96, 4.65, 35.1], [-6.27, 5.42, 35.1], [-2.42, 5.04, 33.24], [-3.77, 7.85, 33.24], [-2.61, 7.46, 33.24], [0.46, 8.23, 33.24], [-1.09, 7.8, 31.38], [-5.08, 5.06, 31.31], [-3.91, 4.71, 31.27], [-6.26, 5.42, 31.36], [-2.29, 5.07, 29.29], [-3.58, 7.86, 29.44], [-2.43, 7.49, 29.33], [0.51, 8.27, 29.66], [1.77, 1.9, 27.94], [-5.41, 4.78, 27.76], [-4.18, 4.64, 27.74], [-6.62, 4.97, 27.74], [2.94, 5.04, 44.24], [1.6, 7.85, 44.41], [2.7, 7.32, 44.39], [-2.19, 2.77, 44.4], [4.3, 7.85, 42.63], [0.26, 5.04, 42.5], [1.41, 4.64, 42.51], [-0.9, 5.43, 42.52], [2.95, 5.04, 40.65], [1.61, 7.85, 40.71], [2.78, 7.47, 40.7], [-2.24, 2.61, 40.71], [4.31, 7.85, 38.82], [0.27, 5.04, 38.82], [1.43, 4.65, 38.82], [-0.89, 5.42, 38.82], [2.96, 5.04, 36.96], [1.61, 7.85, 36.96], [2.77, 7.46, 36.96], [-2.24, 2.61, 36.96], [4.31, 7.85, 35.1], [0.27, 5.04, 35.1], [1.43, 4.65, 35.1], [-0.89, 5.42, 35.1], [2.96, 5.04, 33.24], [1.61, 7.85, 33.24], [2.77, 7.46, 33.24], [-2.24, 2.61, 33.24], [4.34, 7.89, 31.35], [0.26, 5.0, 31.34], [1.42, 4.61, 31.35], [-0.9, 5.38, 31.33], [2.97, 5.01, 29.54], [1.66, 7.85, 29.62], [2.8, 7.41, 29.55], [-2.23, 2.66, 29.42], [-0.29, 7.79, 27.45], [0.91, 4.63, 27.3], [1.77, 4.03, 26.63], [0.06, 5.26, 27.91]], "relaxed_positions_A": [[-2.06, 7.02, 6.79], [-4.04, 5.62, 7.81], [-1.98, 8.22, 8.06], [-0.07, 8.55, 7.97], [5.99, 4.35, 9.3], [-2.05, 7.08, 9.46], [-4.02, 8.41, 10.81], [-1.93, 5.54, 10.77], [-0.09, 5.61, 10.77], [-2.06, 7.03, 12.19], [6.01, 4.22, 12.19], [-4.03, 5.62, 13.6], [-1.95, 8.43, 13.6], [-0.08, 8.43, 13.6], [6.01, 4.22, 15.01], [-2.06, 7.03, 15.01], [-4.03, 8.43, 16.41], [-1.95, 5.62, 16.41], [-0.08, 5.62, 16.41], [-2.06, 7.03, 17.82], [6.01, 4.22, 17.82], [-4.03, 5.62, 19.22], [-1.95, 8.43, 19.22], [-0.08, 8.43, 19.22], [6.02, 4.23, 20.63], [-2.07, 7.05, 20.62], [-4.01, 8.43, 22.04], [-1.95, 5.63, 22.04], [-0.09, 5.65, 22.05], [-2.06, 7.1, 23.39], [6.01, 4.33, 23.45], [-4.0, 5.65, 24.99], [-2.01, 8.29, 24.91], [-0.05, 8.49, 24.89], [-1.93, 6.94, 26.06], [1.97, 1.4, 6.79], [-0.0, 11.24, 7.81], [2.06, 2.59, 8.06], [3.96, 2.93, 7.97], [1.96, 4.35, 9.3], [1.98, 1.46, 9.46], [0.02, 2.79, 10.81], [-5.97, 5.54, 10.77], [-4.13, 5.61, 10.77], [1.97, 1.41, 12.19], [1.97, 4.22, 12.19], [-8.06, 5.62, 13.6], [2.09, 2.81, 13.6], [3.95, 2.81, 13.6], [1.97, 4.22, 15.01], [1.97, 1.41, 15.01], [0.01, 2.81, 16.41], [-5.99, 5.62, 16.41], [-4.12, 5.62, 16.41], [1.97, 1.41, 17.82], [1.97, 4.22, 17.82], [-8.06, 5.62, 19.22], [2.09, 2.81, 19.22], [3.95, 2.81, 19.22], [1.98, 4.25, 20.64], [1.97, 1.43, 20.59], [0.02, 2.81, 21.98], [-5.99, 5.62, 22.08], [-4.13, 5.64, 22.06], [2.0, 1.53, 23.31], [2.0, 4.34, 23.45], [8.01, 5.61, 25.07], [2.06, 2.72, 24.79], [3.99, 2.89, 24.82], [-6.06, 6.95, 25.88], [1.97, 7.02, 6.79], [-0.0, 5.62, 7.81], [2.06, 8.22, 8.06], [-4.11, 2.93, 7.97], [-6.12, 4.35, 9.3], [1.98, 7.08, 9.46], [0.02, 8.41, 10.81], [2.1, 5.54, 10.77], [3.95, 5.61, 10.77], [1.97, 7.03, 12.19], [1.97, 9.84, 12.19], [0.01, 5.62, 13.6], [2.09, 8.43, 13.6], [3.95, 8.43, 13.6], [1.97, 9.84, 15.01], [1.97, 7.03, 15.01], [0.01, 8.43, 16.41], [2.09, 5.62, 16.41], [3.95, 5.62, 16.41], [1.97, 7.03, 17.82], [1.97, 9.84, 17.82], [0.01, 5.62, 19.22], [2.09, 8.43, 19.22], [3.95, 8.43, 19.22], [1.97, 9.85, 20.67], [1.97, 7.06, 20.64], [0.0, 8.45, 22.06], [2.12, 5.57, 22.0], [3.95, 5.65, 22.02], [2.0, 7.05, 23.48], [-6.14, 4.37, 23.58], [0.02, 5.59, 24.78], [2.06, 8.33, 24.77], [-4.14, 2.95, 24.87], [1.97, 7.46, 26.35], [6.01, 7.02, 6.79], [4.04, 5.62, 7.81], [-1.98, 2.59, 8.06], [-0.07, 2.93, 7.97], [-2.08, 4.35, 9.3], [-2.05, 1.46, 9.46], [4.05, 8.41, 10.81], [6.14, 5.54, 10.77], [7.98, 5.61, 10.77], [6.01, 7.03, 12.19], [-2.06, 4.22, 12.19], [4.05, 5.62, 13.6], [-1.95, 2.81, 13.6], [-0.08, 2.81, 13.6], [-2.06, 4.22, 15.01], [6.01, 7.03, 15.01], [-4.03, 2.81, 16.41], [6.13, 5.62, 16.41], [7.99, 5.62, 16.41], [6.01, 7.03, 17.82], [-2.06, 4.22, 17.82], [4.05, 5.62, 19.22], [-1.95, 2.81, 19.22], [-0.08, 2.81, 19.22], [-2.07, 4.25, 20.66], [-2.07, 1.46, 20.61], [-4.03, 2.83, 22.01], [6.15, 5.55, 22.05], [7.99, 5.65, 22.05], [5.97, 7.04, 23.41], [-2.08, 4.35, 23.53], [4.02, 5.57, 24.93], [-1.94, 2.69, 24.68], [-0.06, 2.87, 24.71], [-2.12, 1.78, 26.18], [0.21, 10.66, 44.18], [-1.13, 2.23, 44.35], [-0.03, 1.69, 44.33], [3.15, 2.76, 44.35], [1.56, 2.22, 42.58], [5.6, 5.04, 42.45], [-1.32, 10.27, 42.45], [4.45, 5.43, 42.46], [0.22, 10.66, 40.59], [-1.12, 2.22, 40.65], [0.04, 1.84, 40.64], [3.1, 2.6, 40.65], [1.57, 2.22, 38.76], [5.61, 5.03, 38.76], [-1.31, 10.27, 38.76], [4.45, 5.42, 38.76], [0.23, 10.66, 36.9], [-1.12, 2.22, 36.9], [0.04, 1.84, 36.9], [3.11, 2.61, 36.9], [1.57, 2.22, 35.04], [5.61, 5.03, 35.04], [-1.31, 10.27, 35.04], [4.45, 5.42, 35.04], [0.23, 10.66, 33.18], [-1.12, 2.22, 33.19], [0.04, 1.84, 33.18], [3.11, 2.61, 33.19], [1.59, 2.22, 31.37], [5.55, 5.03, 31.38], [-1.38, 10.23, 31.43], [4.4, 5.45, 31.33], [0.11, 10.62, 29.64], [-1.14, 2.23, 29.45], [0.01, 1.78, 29.5], [3.24, 2.6, 29.58], [4.16, 7.85, 27.54], [5.43, 4.7, 27.31], [-1.84, 9.7, 26.6], [4.62, 5.37, 27.9], [-2.48, 5.04, 44.18], [-3.82, 7.85, 44.35], [-2.72, 7.32, 44.33], [0.46, 8.39, 44.35], [-1.13, 7.85, 42.58], [-5.17, 5.04, 42.45], [-4.01, 4.64, 42.45], [-6.32, 5.43, 42.46], [-2.47, 5.04, 40.59], [-3.81, 7.85, 40.65], [-2.65, 7.47, 40.64], [0.41, 8.23, 40.65], [-1.12, 7.85, 38.76], [-5.16, 5.03, 38.76], [-4.0, 4.65, 38.76], [-6.31, 5.42, 38.76], [-2.47, 5.03, 36.9], [-3.81, 7.84, 36.9], [-2.65, 7.46, 36.9], [0.42, 8.23, 36.9], [-1.12, 7.85, 35.04], [-5.16, 5.03, 35.04], [-4.0, 4.65, 35.04], [-6.31, 5.42, 35.04], [-2.47, 5.03, 33.18], [-3.81, 7.84, 33.19], [-2.65, 7.46, 33.18], [0.42, 8.23, 33.19], [-1.14, 7.8, 31.34], [-5.13, 5.06, 31.27], [-3.96, 4.72, 31.24], [-6.31, 5.41, 31.3], [-2.3, 5.09, 29.25], [-3.66, 7.86, 29.47], [-2.5, 7.5, 29.36], [0.47, 8.28, 29.66], [1.76, 1.88, 27.92], [-5.43, 4.78, 27.76], [-4.21, 4.67, 27.75], [-6.66, 4.93, 27.71], [2.9, 5.04, 44.18], [1.56, 7.85, 44.35], [2.66, 7.32, 44.33], [-2.24, 2.76, 44.35], [4.26, 7.85, 42.58], [0.22, 5.04, 42.45], [1.37, 4.64, 42.45], [-0.94, 5.43, 42.46], [2.91, 5.04, 40.59], [1.57, 7.85, 40.65], [2.74, 7.47, 40.64], [-2.29, 2.6, 40.65], [4.26, 7.85, 38.76], [0.23, 5.03, 38.76], [1.38, 4.65, 38.76], [-0.93, 5.42, 38.76], [2.92, 5.03, 36.9], [1.57, 7.84, 36.9], [2.73, 7.46, 36.9], [-2.28, 2.61, 36.9], [4.26, 7.85, 35.04], [0.23, 5.03, 35.04], [1.38, 4.65, 35.04], [-0.93, 5.42, 35.04], [2.92, 5.03, 33.18], [1.57, 7.84, 33.19], [2.73, 7.46, 33.18], [-2.28, 2.61, 33.19], [4.29, 7.9, 31.3], [0.22, 5.01, 31.31], [1.38, 4.62, 31.32], [-0.94, 5.39, 31.31], [2.91, 5.02, 29.47], [1.62, 7.85, 29.61], [2.76, 7.41, 29.52], [-2.27, 2.68, 29.4], [-0.21, 7.82, 27.38], [0.88, 4.63, 27.32], [1.76, 4.03, 26.67], [0.01, 5.26, 27.9]], "largest_force_eV_per_A": 0.231}, "notes_on_the_results": {"warnings": ["BaTiO₃'s bare levels, and so the dipole, are those of its partly filled plane, and may be far from a real surface's. So may the line-up, where the crystals hardly bond.", "The joined cell has rearranged, moving an atom of N in CaCN₂ by 1.3 Å, and another search could end elsewhere."]}, "run_times": ["structure search with the learned potential PET-MAD and D3 (260 atoms): 1,593 s on 16 vCPUs (AMD EPYC).", "r²SCAN+rVV10 potentials and edges of a bulk crystal in our DFT code, 2 runs (4 to 5 atoms): 5 to 7 s each on 16 vCPUs (AMD EPYC, Intel Xeon).", "HSE06 band edges of a bulk crystal in our DFT code, 2 runs (4 to 5 atoms): 8 to 14 s each on 16 vCPUs (Intel Xeon).", "r²SCAN+rVV10 relaxation of a slab in our DFT code, 3 runs (120 to 260 atoms): 65 to 997 s each on 16 vCPUs (AMD EPYC, Intel Xeon).", "r²SCAN+rVV10 single point of a slab in our DFT code, 3 runs (120 to 260 atoms): 53 to 161 s each on 16 vCPUs (AMD EPYC, Intel Xeon)."]}